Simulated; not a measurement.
{"formula": "Cm4Si3S12", "space_group": "R3c", "property": "Bader charges", "method": {"name": "r²SCAN, with Bader's analysis of the density", "program": "our DFT code", "known_error": "In our tests on over 100 crystals, our DFT code's and VASP's mean charges of an element differed by 0.01 e in the median, and by about 0.3 e at most, in perchlorates, where our DFT code's match a calculation with all the electrons."}, "notes": ["A Bader charge is not an oxidation state: in a salt it's usually smaller, and in an alloy it also counts how the atoms share the space.", "Our own script averages the atoms' charges, and gives any maximum of the density on a bond between two like atoms of a non-metal or metalloid to those atoms.", "The values leave out spin–orbit coupling.", "The remaining notes are on the crystal's structure and ground state.", "Nearly all the compounds of Cm from which the hull is built are copies of like elements' compounds, so a missing competing phase is likelier than usual.", "The gap in r²SCAN is typically 20 to 30% too narrow, by our tests.", "With spin–orbit coupling a gap in r²SCAN is usually too narrow, so it needn't be nearer the real one than the gap without.", "r²SCAN can choose the wrong magnetic order, or give one to a crystal that really has none."], "caution": "The crystal's structure or ground state is in some doubt; see the notes after the results.", "structure": {"cell": {"a": 19.104, "c": 7.869}, "sites": [["Cm", "6a", 0, 0, 0], ["Cm", "18b", 0.005, 0.2332, 0.2121], ["Si", "18b", 0.1474, 0.4673, 0.3275], ["S", "18b", 0, 0.2679, 0.8569], ["S", "18b", 0.0847, 0.2025, 0.5093], ["S", "18b", 0.1247, 0.0617, 0.7491], ["S", "18b", 0.1519, 0.3802, 0.1694]], "relaxed_in": "r²SCAN", "starting_structure": "a guess, made by putting other elements into another crystal's structure, with its cell estimated from like compounds, by learned potentials and a fit to DFT's volumes"}, "values": {"mean_charges_e": {"Cm": 1.92, "Si": 2.7, "S": -1.32}, "mean_basin_volumes_Å3": {"Cm": 19.5, "Si": 5.5, "S": 26.7}}, "ground_state": {"method": "r²SCAN", "program": "our DFT code", "energy_above_hull_meV_per_atom": 12, "magnetic_order": "antiferromagnetic", "kind_of_order_is_decided_in_this_method": false}, "notes_on_the_results": {"notes": ["The remaining notes are on the crystal's structure and ground state.", "The crystal lies 12 meV per atom above another structure of this formula, one built by analogy with a form of Gd₄Si₃S₁₂, in space group P2_1/c.", "The magnetic order is undecided, since the lowest states are too close to rank with confidence.", "The ground state's band edges weren't searched for again with spin–orbit coupling, so its gap with that may be too wide."]}, "run_times": {"this_property": ["Our DFT code, r²SCAN single point with Bader charges (38 atoms, 54 k-points, spin-polarised): 2.2 min on 16 vCPUs (AMD EPYC)."]}}